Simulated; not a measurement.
{"formula": "Pt2HfAl", "space_group": "P6_3/mmc", "property": "Bader charges", "method": {"name": "r²SCAN, with Bader's analysis of the density", "program": "our DFT code", "known_error": "In our tests on over 100 crystals, our DFT code's and VASP's mean charges of an element differed by 0.01 e in the median, and by about 0.3 e at most, in perchlorates, where our DFT code's match a calculation with all the electrons."}, "notes": ["A Bader charge is not an oxidation state: in a salt it's usually smaller, and in an alloy it also counts how the atoms share the space.", "Our own script averages the atoms' charges, and gives any maximum of the density on a bond between two like atoms of a non-metal or metalloid to those atoms.", "Electrons between the atoms, as in an electride, count as an atom's unless the density has a maximum there.", "The values leave out spin–orbit coupling."], "structure": {"cell": {"a": 4.256, "c": 8.634}, "sites": [["Hf", "2c", "1/3", "2/3", 0.25], ["Pt", "4f", "1/3", "2/3", 0.5875], ["Al", "2a", 0, 0, 0]], "relaxed_in": "r²SCAN", "starting_structure": "a guess, made by putting other elements into a known structure and scaling its cell"}, "values": {"mean_charges_e": {"Pt": -2.0, "Hf": 1.96, "Al": 2.04}, "mean_basin_volumes_Å3": {"Hf": 12.9, "Pt": 24.4, "Al": 6.0}}, "ground_state": {"method": "r²SCAN", "program": "our DFT code", "energy_above_hull_meV_per_atom": 0, "magnetic_order": "none"}, "run_times": {"this_property": ["Our DFT code, r²SCAN single point with Bader charges (8 atoms, 864 k-points): 22 s on 4 vCPUs (AMD EPYC)."]}}